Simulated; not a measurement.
{"reaction": "OsO4 + N2H4 → OsO3(NH2NH)(OH)", "what": "Addition in the gas: the H–NH2NH bond of N2H4 adds across Os=O, with NH2NH going to Os.", "about": "One reaction of two uncharged molecules in the gas. The first is a precursor for atomic layer or chemical vapour deposition, a fragment of one or the product of its earlier exchanges, and the other a co-reactant, etchant, by-product or radical that it may meet. Such reactions run where doses overlap, and are only analogues of those on a surface. The reaction was listed by rule, so the same pair may react faster in another way, and its molecules may never have been made. Each is taken as a monomer, though some, such as BH3 and many of Al's, dimerise. Formulas show which atoms are joined, and no multiple bonds.", "method": {"program": "PySCF 2.15.1, in Gaussian basis sets with density fitting. Elements beyond Kr have scalar-relativistic core potentials, and lighter ones no relativity.", "search": "The learned potential OrbMol-v2 searched each molecule's shapes, conformers and spins. It sought the path from random guesses with the bonds half made, and by drawing the free molecules together, and followed each saddle down on both sides. Isomers of one complex are taken to interconvert freely.", "structures": "The lowest few forms of each molecule and the lowest path's saddles were relaxed in ωB97X-D3(BJ), in def2-TZVP with def2-SVP on C and H. So were that path's intermediates, and the reactants' complex and the deepest one where the potential binds them by over 34 kJ/mol, in one whole spin. That functional also gave the harmonic vibrations (by finite differences), the dipoles, the Mayer bond orders and the Hirshfeld charges, whose free atoms are spherical, spin-restricted Hartree–Fock ones.", "energies": "Single points on those structures in def2-TZVPD, with no counterpoise correction. ωB97M-V is the main method, and each molecule has the spin that is lowest in it. Open shells are unrestricted, and so is a singlet saddle, pair's complex or molecule with a partly filled d shell, where ωB97X-D3(BJ) finds that lower. Those states were tested for stability only in that functional, from which the others start. The d⁰ molecules of Cr, Ru and Os were tested too, unless a doubt says otherwise, but are taken as open shells only where all four functionals prefer that by 8 kJ/mol or more, since exact exchange favours it. Other singlet molecules are restricted and untested. r²SCAN has no exact exchange, and usually puts barriers too low. Spin–orbit coupling is left out, but for the levels of free O, OH and halogen atoms, which are from separate first-order PBE0 runs in our DFT code.", "CCSD(T)": "On restricted Hartree–Fock orbitals with a frozen core, in def2-TZVPP, plus MP2's change on going to def2-QZVPP. It isn't extrapolated to a complete basis. Transition metals' outer s and p shells, and the d shells of Ga to Br and In to I, are correlated in these valence bases with no counterpoise correction, which overbinds their saddles and complexes (by up to 26 kJ/mol, or 39%, in a few tests in MP2).", "thermal_terms": "Ideal gases at 1 bar, of rigid rotors with unscaled harmonic vibrations, each in one conformer. The entropy of modes under about 100 cm⁻¹ is damped by Grimme's formula. All the methods share these terms.", "rates": "Transition-state theory from the free reactants over each saddle, with Eckart's tunnelling. That is in series with their meeting, as hard spheres 5 Å across, and with the products' parting, by detailed balance with such a meeting (or for a single product, with its falling apart at kT/h). They're forward rates, in the limit of high pressure, with any complex in a steady state. An error of 10 kJ/mol changes one eightfold at 300 °C. The shared entropies' error can be tenfold too, and isn't in the spread."}, "known_errors": ["Against measurements on small molecules, ωB97M-V missed three of our five marks. Its reaction enthalpies are off by 7 kJ/mol on average (8%) in 27 cases with no transition metal, which passed, and by 20 (24%) in 14 with one, which missed. Its 16 rates of abstraction are off threefold on average, which passed. Its 12 other rates are off twentyfold, and their changes between like cases by 106%, which missed. The worst are its only two of transition metals: Ti(NMe2)4 with NH3 is ten million times too slow, for no known reason, and Fe(CO)4 with H2, which changes spin, 20,000 times too fast. Its 20 activation energies are off by 7 kJ/mol (42%), which missed. In that order CCSD(T), which lacks that Ti case, is off by 6%, 16%, elevenfold, eightfold and 21%. Four more cases have no calculated rate. Nearly all the rates are of silanes and germanes, and none is of Mo, W, Ru, Rh or Ir, nor of an exchange between centres, a silylation, an addition to an oxo or a transfer of O.", "In 47 random cases with a rate, most of them small, a separate search from other random starts gave one over ten times higher in 1 (2%), by 300,000 times, and over ten times lower in 2.", "DFT refines only the potential's lowest saddle for a stage, unless that fails. "], "molecules": {"OsO4": {"spin": "singlet", "charges_e": ["Os +0.97"], "dipole_D": 0.0, "symmetry_number": 12}, "N2H4": {"spin": "singlet", "reacting_bonds": ["H–N 1.02 Å, order 0.99"], "dipole_D": 2.04, "symmetry_number": 2}, "OsO3(NH2NH)(OH)": {"spin": "singlet", "reacting_bonds": ["Os–N 1.93 Å, order 1.06; summed over that group's 2 donor atoms, 1.17", "H–O 0.97 Å, order 0.96"], "charges_e": ["Os +0.87"], "dipole_D": 1.76, "symmetry_number": 1}}, "the_parted_bond_in_the_product": "H–N 3.20 Å, order 0.00", "reaction_enthalpy_at_298_K_kJ_mol": {"ωB97M-V": 53.4, "PW6B95-D3(BJ)": 43.0, "PBE0-D3(BJ)": 38.5, "r²SCAN-D4": 28.2, "CCSD(T)": 54.4, "range": "26.2 kJ/mol, 60% of their mean size", "signs": "agree"}, "of_which_zero_point_kJ_mol": 3.2, "reaction_entropy_at_298_K_J_mol_K": -143.3, "ωB97M-V_reaction_free_energy_at_1_bar_kJ_mol": {"100 °C": 107.3, "200 °C": 121.9, "300 °C": 136.3, "400 °C": 150.4}, "paths": [{"whole_spin": "singlet", "tries": 224, "path": "The lowest found. A lower one may exist.", "stages": [{"saddle_between": "the reactants' complex and the product, by descents in DFT", "imaginary_mode_cm-1": "1215i", "enthalpy_over_the_free_reactants_at_298_K_kJ_mol": {"ωB97M-V": 106.7, "PW6B95-D3(BJ)": 96.4, "PBE0-D3(BJ)": 85.6, "r²SCAN-D4": 71.2, "CCSD(T)": 96.2, "range": "35.5 kJ/mol, 39% of their mean size", "signs": "agree"}, "of_which_zero_point_kJ_mol": -5.0, "entropy_at_298_K_J_mol_K": -148.7, "parting": ["H–N 1.38 Å, order 0.37"], "forming": ["Os–N 2.23 Å, order 0.64; summed over that group's 2 donor atoms, 0.70", "H–O 1.13 Å, order 0.60"], "charge_on_the_first_reactants_atoms_e": -0.13, "structure_Å": "Os 0.00 0.00 0.00; O 0.22 1.10 -1.26; O 1.10 -1.27 -0.08; O -0.46 0.52 1.70; O -1.57 -0.61 -0.24; N 1.96 2.48 0.45; H 1.17 3.12 0.56; H 2.15 2.41 -0.54; N 1.58 1.23 0.97; H 2.43 0.69 1.10; H 0.52 1.06 1.83"}]}], "rates": {"°C": [100, 200, 300, 400], "log10_rate_constant_cm3_per_molecule_and_s": {"ωB97M-V": [-28.7, -25.6, -23.4, -21.9], "PW6B95-D3(BJ)": [-27.2, -24.4, -22.5, -21.1], "PBE0-D3(BJ)": [-25.7, -23.2, -21.5, -20.3], "r²SCAN-D4": [-23.7, -21.6, -20.2, -19.2], "CCSD(T)": [-27.2, -24.4, -22.5, -21.1], "range": [5.0, 4.0, 3.2, 2.7]}, "ωB97M-V_log10_chance_per_collision": [-19.3, -16.2, -14.1, -12.7], "ωB97M-V_limited_at_300_°C_by": "a saddle", "ωB97M-V_tunnelling_factor_at_the_highest_saddle": [2.9, 1.9, 1.5, 1.4]}, "doubts": ["A single product has to lose its energy in collisions, so at a reactor's low pressure the rate can be far lower, or the product may fall apart in another way.", "Some of these results are doubtful; see the notes after them."], "notes_on_the_results": {"doubts": ["In ωB97X-D3(BJ) OsO3(NH2NH)(OH) has a singlet form at least 97 kJ/mol lower, in which one N–H bond has parted and a new H–O bond has formed and a ligand has left the Os, so it may not last.", "On the potential the singlet saddle's descent towards the products stops in a strained form, about 30 kJ/mol over them. The way between the two wasn't sought, so the barrier may be higher."]}, "run_times": ["search over shapes, conformers and spins, with the learned potential OrbMol-v2, 3 runs (5 to 11 atoms): 16 to 77 s each on 4 vCPUs (AMD EPYC).", "ωB97X-D3(BJ) relaxations and vibrations, and single points in four functionals, in PySCF, 4 runs (5 to 11 atoms): 267 to 2,183 s each on 8 vCPUs (AMD EPYC, Intel Xeon).", "ωB97X-D3(BJ) relaxations and vibrations, and single points in four functionals, in PySCF (6 atoms): 35 s on 4 vCPUs (AMD EPYC).", "search for a reaction's path, with the learned potential OrbMol-v2, 2 runs (11 atoms): 262 to 380 s each on 16 vCPUs (AMD EPYC).", "ωB97X-D3(BJ) saddle search and vibrations, and single points in four functionals, in PySCF (11 atoms): 1,581 s on 8 vCPUs (AMD EPYC).", "CCSD(T) in a triple-zeta basis, and MP2 in that and a quadruple-zeta one, in PySCF, 2 runs (11 atoms): 1,794 to 1,854 s each on 16 vCPUs (AMD EPYC).", "CCSD(T) in a triple-zeta basis, and MP2 in that and a quadruple-zeta one, in PySCF (5 atoms): 226 s on 8 vCPUs (Intel Xeon).", "CCSD(T) in a triple-zeta basis, and MP2 in that and a quadruple-zeta one, in PySCF (6 atoms): 22 s on 4 vCPUs (AMD EPYC)."]}